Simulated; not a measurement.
{"material": "P-3m1 La₂O₃(0001) on I-42d MgGeAs₂(110)", "family": "junctions of semiconductors and insulators", "design": {"substrate": "MgGeAs2", "film": "La2O3", "fit": 1}, "method": "One abrupt interface between two stoichiometric slabs in vacuum, at 0 K, with the film strained to the substrate. Indices are on the axes of each space group's standard setting. Each crystal was relaxed beforehand in r²SCAN+rVV10 in VASP. The learned potential PET-MAD ranked its faces and endings, and with D3 chose the arrangement, and but for magnetic metals and some other magnets set the film's thinning and inner displacements and each slab's far face, which DFT holds as they are. r²SCAN+rVV10 in our DFT code (PAW, 480 eV, dipole correction) relaxed up to 6 Å on each side of the interface, and the same atoms of each slab alone, for up to three pairs of endings. The values are those of the pair with the highest work of separation less the cost of its two cuts, which is the potential's less what the bare slabs gain in DFT. Band edges are those of the unstrained bulk crystals in HSE06, plus any spin–orbit shift from r²SCAN in VASP, lined up by the atoms' potentials in each slab's middle, and followed to the interface along any field there.", "check_against_measurements": {"summary": "The valence offsets were compared with published measurements on 103 pairs, whatever face was measured, and the conduction offsets on 40, many of them derived from measured gaps. They were 0.91 and 0.93 eV off (root mean square). Half of the valence offsets were within 0.38 eV, but 19 missed by over 1 eV, and the worst by 3.9 eV. Sorted afterwards, those with a face that is said to be made neutral by a partly filled plane, or with a warning of a field, did no better than predicting no change, and those with a gap of over 6 eV were about 1.2 eV off. The work and the dipole are unchecked. About a fifth of the library was added after this comparison: most of its magnets, ordered alloys and semimetals, every crystal of over 24 atoms, and those with Pr, Nd or a noble gas.", "properties": {"valence offset": {"bar": "missed, with a mean error in a change of 0.92 eV, against a bar of 0.35 and 1.76 for predicting no change", "least_change_taken_as_resolved": "0.95 eV"}, "conduction offset": {"bar": "missed, with a mean error in a change of 0.70 eV, against a bar of 0.35 and 1.42 for predicting no change", "least_change_taken_as_resolved": "0.95 eV"}}}, "known_limit": "Our DFT code often warns that a k-mesh, which is shifted off Γ, lacks the crystal's symmetry. For 107 bulk crystals with that warning, the HSE06 gaps were within 0.1 eV of VASP's. Its effect on the slabs is untested.", "warnings": ["Nothing tests how far the two crystals would react in time, or whether this interface could be grown. Other faces, endings or oxygen contents can give very different values."], "caution": "Some of these results are doubtful; see the notes after them.", "substrate": {"formula": "MgGeAs2", "space_group": "I-42d", "lattice_lengths_A": [5.944, 5.944, 11.071], "face": "(110)", "cells_in_the_ending": 1, "outer_planes_before_relaxing": "MgGeAs₂, MgGeAs₂ at 2.2 Å", "on_the_relaxed_bare_face": "each element's outermost atom lies at a depth of 0.0 Å for As, 0.8 Å for Mg and 0.9 Å for Ge", "hse06_gap_eV": 1.51, "r2scan_rvv10_gap_without_spin_orbit_coupling_eV": 1.25, "spin_orbit_coupling_included": true, "bare_ionisation_energy_eV": 5.35, "bare_electron_affinity_eV": 3.84}, "film": {"formula": "La2O3", "space_group": "P-3m1", "lattice_lengths_A": [3.924, 3.924, 6.077], "face": "(0001)", "cells_in_the_ending": 1, "outer_planes_before_relaxing": "O, La at 0.7 Å, O at 2.1 Å", "on_the_relaxed_bare_face": "each element's outermost atom lies at a depth of 0.0 Å for O and 0.7 Å for La", "note": "The lattice lengths are the unstrained crystal's, and the bare levels the strained film's.", "hse06_gap_eV": 5.27, "r2scan_rvv10_gap_without_spin_orbit_coupling_eV": 4.18, "spin_orbit_coupling_included": true, "bare_ionisation_energy_eV": 6.38, "bare_electron_affinity_eV": 1.11}, "fit": "7 cells of La₂O₃(0001) on 2 of MgGeAs₂(110), with [1-100] along [1-11], in 93.1 Å² and 193 atoms; the film is strained by +2.4% and −2.7% in the plane and +0.5% along its normal", "values": {"valence_offset_eV": -2.09, "conduction_offset_eV": 1.67, "work_of_separation_J_per_m2": 0.84, "shortest_distance_across_A": 1.81, "interface_dipole_eV": -1.06, "alignment": "straddling (type I), with the lower conduction edge in MgGeAs₂ and the higher valence edge in MgGeAs₂"}, "standard_errors": {}, "definitions": {"valence_offset_eV": "The film's valence edge less the substrate's.", "conduction_offset_eV": "The film's conduction edge less the substrate's.", "work_of_separation_J_per_m2": "The energy to part the interface into two relaxed slabs, with the film still strained.", "shortest_distance_across_A": "The shortest distance between an atom of the substrate and one of the film.", "interface_dipole_eV": "How far joining raises the film's levels against the substrate's, from where a common vacuum level puts them."}, "search": ["the learned potential PET-MAD, with D3's dispersion, relaxed 32 placings, and has a work of separation of 0.94 J/m² for this one", "MgGeAs₂ ends, before relaxing and in one cell of its face, in MgGeAs₂, MgGeAs₂ at 2.2 Å", "La₂O₃ ends, before relaxing and in one cell of its face, in O, La at 0.7 Å, O at 2.1 Å"], "other_endings": [], "bonding": "shortest distance across 1.81 Å (O–Ge, the film's atom first); contacts within 1.17 times their covalent radii and 0.7 Å of both atoms' shortest: O–Ge 1.1 per nm² at 1.81 Å, O–Mg 2.1 per nm² at 1.95–1.97 Å, La–As 7.5 per nm² at 3.12–3.72 Å, La–Ge 1.1 per nm² at 3.64 Å", "structure": {"cell_A": [[6.95, 0.0, 0.0], [3.217, 13.39, 0.0], [0.0, 0.0, 53.76]], "symbols": "As Mg Ge As As Mg Ge As As Mg Ge As As Mg Ge As As Mg Ge As As Mg Ge As As Mg Ge As As Mg Ge As As Mg Ge As As Mg Ge As As Mg Ge As As Mg Ge As As Mg Ge As As Mg Ge As As Mg Ge As As Mg Ge As As Mg Ge As As Mg Ge As As Mg Ge As As Mg Ge As As Mg Ge As As Mg Ge As O La O La O O La O La O O La O La O O La O La O O La O La O O La O La O O La O La O O La O La O O La O La O O La O La O O La O La O O La O La O O La O La O O La O La O O La O La O O La O La O O La O La O O La O La O O La O La O O La O La O O La O La O", "substrate_atoms": 88, "positions_from_the_learned_potential_A": [[2.47, 0.64, 6.76], [2.82, 3.09, 7.53], [5.57, 6.54, 7.62], [5.22, 4.19, 7.13], [5.89, 0.88, 9.14], [8.51, 6.7, 9.16], [6.04, 3.31, 9.25], [1.39, 4.11, 9.42], [4.88, 4.09, 11.27], [5.07, 6.69, 11.39], [2.56, 3.35, 11.4], [2.45, 0.91, 11.46], [1.5, 4.27, 13.38], [6.02, 3.35, 13.49], [1.61, 6.7, 13.49], [5.79, 0.75, 13.59], [2.31, 0.75, 15.48], [2.54, 3.35, 15.59], [5.08, 6.7, 15.59], [4.98, 4.27, 15.69], [5.91, 0.92, 17.58], [1.61, 6.7, 17.69], [6.02, 3.35, 17.69], [1.38, 4.1, 17.79], [4.85, 4.1, 19.69], [5.08, 6.7, 19.79], [2.54, 3.35, 19.79], [2.44, 0.92, 19.89], [1.5, 4.27, 21.79], [6.02, 3.35, 21.89], [1.61, 6.7, 21.89], [5.79, 0.75, 22.0], [2.29, 0.75, 23.9], [2.6, 3.33, 23.96], [5.1, 6.68, 23.98], [5.03, 4.27, 24.11], [5.8, 0.95, 25.95], [8.48, 6.78, 26.15], [6.11, 3.38, 26.12], [1.45, 4.19, 26.1], [5.02, 3.95, 28.19], [9.87, 13.27, 28.21], [2.56, 3.36, 28.07], [2.13, 1.01, 28.35], [7.55, 7.33, 6.76], [7.9, 9.78, 7.53], [3.71, 13.23, 7.62], [3.35, 10.88, 7.13], [4.02, 7.57, 9.14], [3.42, 0.01, 9.16], [4.17, 10.01, 9.25], [6.47, 10.81, 9.42], [3.02, 10.78, 11.27], [10.16, 13.38, 11.39], [7.65, 10.05, 11.4], [7.54, 7.61, 11.46], [6.59, 10.96, 13.38], [4.15, 10.04, 13.49], [6.69, 13.39, 13.49], [3.92, 7.45, 13.59], [7.39, 7.45, 15.48], [7.63, 10.04, 15.59], [3.22, 13.39, 15.59], [3.11, 10.96, 15.69], [4.04, 7.61, 17.58], [6.69, 13.39, 17.69], [4.15, 10.04, 17.69], [6.46, 10.8, 17.79], [2.99, 10.8, 19.69], [3.22, 13.39, 19.79], [7.63, 10.04, 19.79], [7.52, 7.61, 19.89], [6.59, 10.96, 21.79], [4.15, 10.04, 21.89], [6.69, 13.39, 21.89], [3.92, 7.45, 22.0], [7.39, 7.49, 23.87], [7.68, 10.08, 24.01], [6.92, 0.0, 24.02], [3.19, 10.96, 24.13], [4.03, 7.62, 25.93], [3.29, 0.13, 26.24], [4.34, 10.03, 26.09], [6.62, 10.88, 26.24], [3.28, 10.58, 28.16], [5.1, 6.72, 28.12], [7.88, 9.87, 28.11], [7.62, 7.51, 28.45], [5.67, 9.16, 47.0], [4.42, 11.05, 46.37], [3.44, 9.19, 44.82], [5.83, 9.21, 43.32], [4.58, 11.1, 42.64], [5.84, 9.22, 40.88], [4.59, 11.11, 40.22], [3.5, 9.21, 38.72], [5.86, 9.22, 37.21], [4.61, 11.12, 36.55], [5.84, 9.33, 34.75], [4.56, 11.19, 34.04], [3.24, 9.09, 32.35], [5.79, 9.26, 30.8], [4.89, 11.26, 31.4], [9.1, 11.07, 47.0], [7.86, 12.96, 46.37], [6.88, 11.1, 44.82], [9.26, 11.13, 43.32], [8.02, 13.02, 42.64], [9.28, 11.13, 40.88], [8.03, 13.02, 40.22], [6.94, 11.12, 38.72], [9.3, 11.14, 37.21], [8.05, 13.03, 36.55], [9.36, 11.03, 34.85], [8.1, 12.98, 34.14], [7.54, 11.17, 32.49], [9.47, 11.32, 31.16], [8.85, 13.25, 29.89], [5.81, 1.5, 47.0], [4.57, 3.4, 46.37], [3.58, 1.54, 44.82], [5.97, 1.56, 43.32], [4.73, 3.45, 42.64], [5.99, 1.57, 40.88], [4.74, 3.46, 40.22], [3.65, 1.56, 38.72], [6.01, 1.57, 37.21], [4.76, 3.46, 36.55], [6.01, 1.58, 34.88], [4.94, 3.46, 34.06], [4.28, 1.09, 32.35], [6.24, 1.66, 31.18], [4.83, 3.59, 31.38], [5.59, 12.98, 47.0], [1.13, 1.48, 46.37], [3.36, 13.01, 44.82], [5.75, 13.04, 43.32], [1.29, 1.54, 42.64], [5.77, 13.04, 40.88], [1.3, 1.55, 40.22], [3.43, 13.04, 38.72], [5.79, 13.05, 37.21], [1.32, 1.55, 36.55], [5.75, 13.01, 34.73], [1.25, 1.5, 34.06], [10.07, 13.01, 32.79], [6.35, 13.01, 30.9], [1.66, 1.41, 31.53], [5.74, 5.33, 47.0], [4.49, 7.22, 46.37], [3.51, 5.36, 44.82], [5.9, 5.39, 43.32], [4.65, 7.28, 42.64], [5.91, 5.39, 40.88], [4.67, 7.28, 40.22], [3.58, 5.38, 38.72], [5.93, 5.4, 37.21], [4.68, 7.29, 36.55], [5.97, 5.48, 34.73], [4.65, 7.38, 34.12], [3.86, 5.89, 32.46], [5.93, 5.58, 31.14], [4.6, 7.21, 29.94], [2.3, 3.42, 47.0], [8.0, 5.31, 46.37], [7.02, 3.45, 44.82], [2.46, 3.47, 43.32], [8.17, 5.37, 42.64], [2.48, 3.48, 40.88], [8.18, 5.37, 40.22], [7.09, 3.47, 38.72], [2.5, 3.49, 37.21], [8.2, 5.38, 36.55], [2.6, 3.48, 34.59], [8.22, 5.3, 34.05], [7.13, 3.39, 32.96], [2.6, 3.42, 31.21], [1.31, 5.36, 31.33], [2.23, 7.24, 47.0], [7.93, 9.14, 46.37], [6.95, 7.27, 44.82], [2.39, 7.3, 43.32], [8.09, 9.19, 42.64], [2.4, 7.31, 40.88], [8.1, 9.2, 40.22], [7.02, 7.3, 38.72], [2.42, 7.31, 37.21], [8.12, 9.2, 36.55], [2.36, 7.31, 34.75], [8.09, 9.24, 34.05], [6.7, 7.72, 32.31], [2.55, 7.27, 31.04], [7.39, 10.6, 29.69]], "relaxed_positions_A": [[2.47, 0.64, 6.76], [2.82, 3.09, 7.53], [5.57, 6.54, 7.62], [5.22, 4.19, 7.13], [5.89, 0.88, 9.14], [8.51, 6.7, 9.16], [6.04, 3.31, 9.25], [1.39, 4.11, 9.42], [4.88, 4.09, 11.27], [5.07, 6.69, 11.39], [2.56, 3.35, 11.4], [2.45, 0.91, 11.46], [1.5, 4.27, 13.38], [6.02, 3.35, 13.49], [1.61, 6.7, 13.49], [5.79, 0.75, 13.59], [2.31, 0.75, 15.48], [2.54, 3.35, 15.59], [5.08, 6.7, 15.59], [4.98, 4.27, 15.69], [5.91, 0.92, 17.58], [1.61, 6.7, 17.69], [6.02, 3.35, 17.69], [1.38, 4.1, 17.79], [4.85, 4.1, 19.69], [5.08, 6.7, 19.79], [2.54, 3.35, 19.79], [2.44, 0.92, 19.89], [1.5, 4.27, 21.79], [6.02, 3.35, 21.89], [1.61, 6.7, 21.89], [5.79, 0.75, 22.0], [2.27, 0.78, 23.88], [2.58, 3.36, 23.95], [5.1, 6.71, 23.99], [5.0, 4.29, 24.09], [5.82, 0.93, 25.96], [8.51, 6.9, 26.17], [6.06, 3.35, 26.07], [1.38, 4.27, 26.1], [4.99, 3.95, 28.17], [9.79, 13.23, 28.23], [2.76, 3.12, 27.64], [2.15, 1.05, 28.43], [7.55, 7.33, 6.76], [7.9, 9.78, 7.53], [3.71, 13.23, 7.62], [3.35, 10.88, 7.13], [4.02, 7.57, 9.14], [3.42, 0.01, 9.16], [4.17, 10.01, 9.25], [6.47, 10.81, 9.42], [3.02, 10.78, 11.27], [10.16, 13.38, 11.39], [7.65, 10.05, 11.4], [7.54, 7.61, 11.46], [6.59, 10.96, 13.38], [4.15, 10.04, 13.49], [6.69, 13.39, 13.49], [3.92, 7.45, 13.59], [7.39, 7.45, 15.48], [7.63, 10.04, 15.59], [3.22, 13.39, 15.59], [3.11, 10.96, 15.69], [4.04, 7.61, 17.58], [6.69, 13.39, 17.69], [4.15, 10.04, 17.69], [6.46, 10.8, 17.79], [2.99, 10.8, 19.69], [3.22, 13.39, 19.79], [7.63, 10.04, 19.79], [7.52, 7.61, 19.89], [6.59, 10.96, 21.79], [4.15, 10.04, 21.89], [6.69, 13.39, 21.89], [3.92, 7.45, 22.0], [7.39, 7.49, 23.88], [7.65, 10.11, 24.02], [6.92, -0.0, 24.0], [3.17, 10.96, 24.12], [4.07, 7.64, 25.98], [3.3, 0.16, 26.18], [4.31, 10.07, 26.09], [6.58, 10.94, 26.25], [3.26, 10.59, 28.18], [5.14, 6.8, 28.2], [7.83, 9.95, 28.12], [7.64, 7.61, 28.47], [5.72, 9.08, 47.04], [4.48, 10.97, 46.41], [3.49, 9.11, 44.86], [5.88, 9.14, 43.36], [4.64, 11.03, 42.68], [5.9, 9.14, 40.92], [4.65, 11.03, 40.26], [3.56, 9.13, 38.76], [5.92, 9.15, 37.25], [4.67, 11.04, 36.59], [5.87, 9.17, 34.68], [4.64, 11.07, 34.07], [3.33, 8.93, 32.4], [5.9, 9.15, 30.94], [4.91, 11.14, 31.43], [9.16, 10.99, 47.04], [7.91, 12.88, 46.41], [6.93, 11.02, 44.86], [9.32, 11.05, 43.36], [8.07, 12.94, 42.68], [9.33, 11.05, 40.92], [8.09, 12.94, 40.26], [7.0, 11.05, 38.76], [9.35, 11.06, 37.25], [8.1, 12.95, 36.59], [9.42, 10.96, 34.86], [8.16, 12.91, 34.18], [7.54, 11.03, 32.54], [9.51, 11.21, 31.2], [8.85, 13.2, 29.94], [5.87, 1.43, 47.04], [4.62, 3.32, 46.41], [3.64, 1.46, 44.86], [6.03, 1.48, 43.36], [4.78, 3.37, 42.68], [6.04, 1.49, 40.92], [4.8, 3.38, 40.26], [3.71, 1.48, 38.76], [6.06, 1.5, 37.25], [4.81, 3.39, 36.59], [6.12, 1.57, 34.81], [4.93, 3.41, 34.09], [4.21, 1.05, 32.45], [6.25, 1.55, 31.29], [4.94, 3.56, 31.49], [5.65, 12.9, 47.04], [1.18, 1.41, 46.41], [3.42, 12.94, 44.86], [5.81, 12.96, 43.36], [1.35, 1.46, 42.68], [5.82, 12.97, 40.92], [1.36, 1.47, 40.26], [3.49, 12.96, 38.76], [5.84, 12.97, 37.25], [1.38, 1.47, 36.59], [5.79, 12.94, 34.74], [1.38, 1.44, 34.08], [10.06, 12.92, 32.76], [6.36, 12.9, 30.95], [1.64, 1.28, 31.47], [5.8, 5.25, 47.04], [4.55, 7.15, 46.41], [3.57, 5.28, 44.86], [5.96, 5.31, 43.36], [4.71, 7.2, 42.68], [5.97, 5.32, 40.92], [4.72, 7.21, 40.26], [3.63, 5.31, 38.76], [5.99, 5.32, 37.25], [4.74, 7.21, 36.59], [5.98, 5.39, 34.71], [4.64, 7.24, 34.14], [3.39, 5.6, 32.66], [6.24, 5.37, 31.08], [4.74, 7.11, 30.1], [2.36, 3.34, 47.04], [8.06, 5.23, 46.41], [7.08, 3.37, 44.86], [2.52, 3.4, 43.36], [8.22, 5.29, 42.68], [2.53, 3.4, 40.92], [8.23, 5.29, 40.26], [7.15, 3.39, 38.76], [2.55, 3.41, 37.25], [8.25, 5.3, 36.59], [2.66, 3.35, 34.71], [8.33, 5.27, 34.17], [7.43, 3.56, 32.72], [2.64, 3.36, 31.27], [1.45, 5.08, 30.39], [2.28, 7.17, 47.04], [7.99, 9.06, 46.41], [7.01, 7.2, 44.86], [2.44, 7.22, 43.36], [8.15, 9.11, 42.68], [2.46, 7.23, 40.92], [8.16, 9.12, 40.26], [7.07, 7.22, 38.76], [2.48, 7.23, 37.25], [8.18, 9.13, 36.59], [2.46, 7.27, 34.87], [8.18, 9.14, 34.1], [7.11, 7.4, 32.27], [2.57, 7.1, 31.01], [7.31, 10.64, 29.72]], "largest_force_eV_per_A": 0.076}, "notes_on_the_results": {"warnings": ["The joined cell has rearranged, moving an atom of O in La₂O₃ by 1.9 Å, and another search could end elsewhere."]}, "run_times": ["structure search with the learned potential PET-MAD and D3 (193 atoms): 354 s on 16 vCPUs (AMD EPYC).", "r²SCAN+rVV10 potentials and edges of a bulk crystal in our DFT code, 2 runs (5 to 8 atoms): 6 s each on 16 vCPUs (AMD EPYC).", "HSE06 band edges of a bulk crystal in our DFT code, 2 runs (5 to 8 atoms): 7 to 21 s each on 16 vCPUs (AMD EPYC).", "r²SCAN+rVV10 relaxation of a slab in our DFT code, 3 runs (88 to 193 atoms): 167 to 3,019 s each on 16 vCPUs (AMD EPYC).", "r²SCAN+rVV10 single point of a slab in our DFT code, 3 runs (88 to 193 atoms): 72 to 474 s each on 16 vCPUs (AMD EPYC)."]}